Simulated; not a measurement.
{"material": "Cmcm Fe₃Al₂Si₄(010) on F-43m CdS(110)", "family": "metals on semiconductors and insulators", "design": {"substrate": "CdS F-43m", "film": "Fe3Al2Si4", "fit": 1}, "method": "One abrupt interface between two stoichiometric slabs in vacuum, at 0 K, with the film strained to the substrate. Indices are on the axes of each space group's standard setting. Each crystal was relaxed beforehand in r²SCAN+rVV10 in VASP. The learned potential PET-MAD ranked its faces and endings, and with D3 chose the arrangement, and but for magnetic metals and some other magnets set the film's thinning and inner displacements and each slab's far face, which DFT holds as they are. r²SCAN+rVV10 in our DFT code (PAW, 480 eV, dipole correction) relaxed up to 6 Å on each side of the interface, and the same atoms of each slab alone, for up to three pairs of endings. The values are those of the pair with the highest work of separation less the cost of its two cuts, which is the potential's less what the bare slabs gain in DFT. Band edges are those of the unstrained bulk crystals in HSE06, plus any spin–orbit shift from r²SCAN in VASP, lined up by the atoms' potentials in each slab's middle, and followed to the interface along any field there.", "check_against_measurements": {"summary": "The barriers were compared with published measurements on 249 pairs, whatever face was measured and with a pair's two barriers related by its measured gap, and were 0.45 eV off for electrons and 0.53 for holes (root mean square), with the largest misses on wide gaps. Their differences between two substrates under one metal beat predicting none, though for electrons only narrowly without the gaps of over 5 eV, but those between two metals on one substrate didn't: they were 0.44 eV off against 0.38, though 70% of those measured at 0.2 eV or more had the right sign. The works were compared with those of 62 pairs, mostly from liquid drops on ceramics or glass and then raised by 28% (the median by which the solid metals' calculated surface energies exceed their liquids' measured surface tensions), and were 0.76 J/m² too high on average, most of all on nitrides, SiC and diamond, and their differences were worse than predicting none (1.04 against 0.54 J/m²). The dipole is unchecked. Where two metals' barriers were calculated to differ by 0.65 eV or more, the measured difference was typically a third of that, so a ranking of metals is the calculation's, and may not hold in real contacts. The 25 electron barriers that were calculated at 0.6 eV or less, with 1.5 eV or more for holes, were 0.5 eV too low on average. About a fifth of the library was added after this comparison: most of its magnets, ordered alloys and semimetals, every crystal of over 24 atoms, and those with Pr, Nd or a noble gas. Eleven electron barriers with those metals, seven of them Cr's, were then 0.77 eV off, or 0.43 without Cr on BN, which was 2.2 eV too low. Three more were stopped unfinished.", "properties": {"electron barrier": {"bar": "missed, with an error in a change of substrate of 0.63 eV, against a bar of 0.40 and 1.31 for predicting no change", "least_change_taken_as_resolved": "0.65 eV"}, "hole barrier": {"bar": "missed, with an error in a change of substrate of 0.80 eV, against a bar of 0.40 and 1.71 for predicting no change", "least_change_taken_as_resolved": "0.8 eV"}}, "failed": {"a barrier's change between two metals on one substrate": "an error of 0.44 eV, against a bar of 0.40 and 0.38 for predicting no change", "work of separation": "an error in a change of 1.04 J/m², against a bar of 0.45 and 0.54 for predicting no change"}}, "known_limit": "Against measurements of liquid metals on crystals with a gap, this method's works of separation did worse than predicting no change. They are those of ideal, clean faces, and can be many times the measured ones, above all on diamond, SiC and nitrides. Our DFT code often warns that a k-mesh, which is shifted off Γ, lacks the crystal's symmetry. For 107 bulk crystals with that warning, the HSE06 gaps were within 0.1 eV of VASP's. Its effect on the slabs is untested.", "warnings": ["Nothing tests how far the two crystals would react in time, or whether this interface could be grown. Other faces, endings or oxygen contents can give very different values."], "caution": "Some of these results are doubtful; see the notes after them.", "substrate": {"formula": "CdS", "space_group": "F-43m", "lattice_lengths_A": [5.862, 5.862, 5.862], "face": "(110)", "cells_in_the_ending": 1, "outer_planes_before_relaxing": "CdS, CdS at 2.1 Å", "on_the_relaxed_bare_face": "each element's outermost atom lies at a depth of 0.0 Å for S and 0.7 Å for Cd", "hse06_gap_eV": 2.11, "r2scan_rvv10_gap_without_spin_orbit_coupling_eV": 1.5, "spin_orbit_coupling_included": true, "bare_ionisation_energy_eV": 6.69, "bare_electron_affinity_eV": 4.58}, "film": {"formula": "Fe3Al2Si4", "space_group": "Cmcm", "lattice_lengths_A": [3.621, 12.104, 9.961], "face": "(010)", "cells_in_the_ending": 1, "outer_planes_before_relaxing": "Al₂, Fe₃ at 1.1 Å, Si₂ at 1.5 Å, Si₂ at 2.3 Å", "on_the_relaxed_bare_face": "each element's outermost atom lies at a depth of 0.0 Å for Al, 1.0 Å for Fe and 1.4 Å for Si", "note": "The lattice lengths are the unstrained crystal's, and the bare levels the strained film's.", "bare_work_function_eV": 4.11}, "fit": "2 cells of Fe₃Al₂Si₄(010) on 3 of CdS(110), with [100] along [1-1-2], in 72.9 Å² and 138 atoms; the film is strained by +1.9% and −0.9% in the plane and +0.1% along its normal", "values": {"electron_barrier_eV": -0.04, "hole_barrier_eV": 2.15, "work_of_separation_J_per_m2": 1.61, "shortest_distance_across_A": 2.26, "interface_dipole_eV": -0.43}, "standard_errors": {"electron_barrier_eV": 0.2, "hole_barrier_eV": 0.2, "interface_dipole_eV": 0.2}, "definitions": {"electron_barrier_eV": "The substrate's conduction edge less the Fermi level.", "hole_barrier_eV": "The Fermi level less the substrate's valence edge.", "work_of_separation_J_per_m2": "The energy to part the interface into two relaxed slabs, with the film still strained.", "shortest_distance_across_A": "The shortest distance between an atom of the substrate and one of the film.", "interface_dipole_eV": "How far joining raises the film's levels against the substrate's, from where a common vacuum level puts them.", "standard_errors": "Rough allowances for tied endings, a field in a slab, charge in r²SCAN's bands or a semimetal's gap on the k-mesh. They aren't statistical, and leave out the method's own error."}, "search": ["the learned potential PET-MAD, with D3's dispersion, relaxed 48 placings of 3 pairs of endings, and has a work of separation of 1.64 J/m² for this one", "CdS ends, before relaxing and in one cell of its face, in CdS, CdS at 2.1 Å", "Fe₃Al₂Si₄ ends, before relaxing and in one cell of its face, in Al₂, Fe₃ at 1.1 Å, Si₂ at 1.5 Å, Si₂ at 2.3 Å"], "other_endings": ["in the same DFT with Fe₃Al₂Si₄ ending in Al₂Si, Fe₃ at 1.2 Å, Si₂ at 1.6 Å, Si₂ at 2.5 Å, which ranks 0.19 J/m² behind: electron barrier 0.38 eV, hole barrier 1.73 eV, dipole −1.10 eV and work of separation 1.30 J/m², with a bare work function of 3.86 eV for Fe₃Al₂Si₄ and Al–S nearest across (its joined cell's furthest atom, of S, moved 1.10 Å)", "in the same DFT with Fe₃Al₂Si₄ ending in Si, Al₂Si at 1.2 Å, Fe₃ at 2.4 Å, Si₂ at 2.7 Å, which ranks 0.43 J/m² behind: electron barrier −0.10 eV, hole barrier 2.21 eV, dipole +0.57 eV and work of separation 1.14 J/m², with a bare work function of 5.05 eV for Fe₃Al₂Si₄ and Al–S nearest across (its joined cell's furthest atom, of Al, moved 1.62 Å; less sure, for charge in r²SCAN's own bands, a negative barrier and a rearranged joined cell)"], "bonding": "shortest distance across 2.26 Å (Al–S, the film's atom first); contacts within 1.17 times their covalent radii and 0.7 Å of both atoms' shortest: Al–S 5.5 per nm² at 2.26–2.53 Å, Fe–S 2.7 per nm² at 2.40–2.45 Å, Fe–Cd 4.1 per nm² at 2.49–2.68 Å, Al–Cd 6.9 per nm² at 2.77–2.89 Å", "structure": {"cell_A": [[4.145, 5.862, 0.0], [-8.29, 5.862, 0.0], [0.0, 0.0, 48.0]], "symbols": "Cd S Cd S Cd S Cd S Cd S Cd S Cd S Cd S Cd S Cd S Cd S Cd S Cd S Cd S Cd S Cd S Cd S Cd S Cd S Cd S Cd S Cd S Cd S Cd S Cd S Cd S Cd S Cd S Cd S Cd S Cd S Cd S Cd S Si Si Al Al Fe Fe Fe Si Si Si Si Si Si Fe Fe Fe Al Al Si Si Al Al Fe Fe Fe Si Si Si Si Si Si Fe Fe Fe Al Al Si Si Al Al Fe Fe Fe Si Si Si Si Si Si Fe Fe Fe Al Al Si Si Al Al Fe Fe Fe Si Si Si Si Si Si Fe Fe Fe Al Al", "substrate_atoms": 66, "positions_from_the_learned_potential_A": [[-4.14, 6.3, 7.51], [-2.06, 7.45, 6.86], [-2.07, 8.83, 8.95], [-4.14, 10.28, 9.12], [-4.14, 5.91, 11.19], [-2.07, 7.37, 11.09], [-2.07, 8.79, 13.2], [-4.15, 10.26, 13.2], [-4.15, 5.86, 15.27], [-2.07, 7.33, 15.27], [-2.07, 8.79, 17.34], [-4.15, 10.26, 17.34], [-4.15, 5.86, 19.42], [-2.07, 7.33, 19.42], [-2.07, 8.79, 21.49], [-4.15, 10.26, 21.49], [-4.18, 5.84, 23.53], [-2.11, 7.25, 23.47], [-2.3, 8.75, 25.46], [-4.13, 10.48, 25.61], [-4.48, 5.22, 27.57], [-2.53, 6.85, 27.17], [0.01, 0.44, 7.51], [-6.21, 7.45, 6.86], [2.08, 2.96, 8.95], [0.01, 4.42, 9.12], [0.0, 0.05, 11.19], [-6.21, 7.37, 11.09], [2.07, 2.93, 13.2], [0.0, 4.4, 13.2], [0.0, 0.0, 15.27], [-6.22, 7.33, 15.27], [2.07, 2.93, 17.34], [0.0, 4.4, 17.34], [0.0, 0.0, 19.42], [-6.22, 7.33, 19.42], [2.07, 2.93, 21.49], [0.0, 4.4, 21.49], [-0.01, 0.11, 23.45], [-6.18, 7.38, 23.62], [2.14, 3.09, 25.55], [-0.03, 4.35, 25.66], [3.95, 5.75, 27.89], [-5.85, 8.43, 28.12], [0.01, 6.3, 7.51], [-2.06, 1.59, 6.86], [-2.07, 2.96, 8.95], [-4.14, 4.42, 9.12], [0.0, 5.91, 11.19], [-2.07, 1.51, 11.09], [-2.07, 2.93, 13.2], [-4.15, 4.4, 13.2], [0.0, 5.86, 15.27], [-2.07, 1.47, 15.27], [-2.07, 2.93, 17.34], [-4.15, 4.4, 17.34], [0.0, 5.86, 19.42], [-2.07, 1.47, 19.42], [-2.07, 2.93, 21.49], [-4.15, 4.4, 21.49], [0.0, 5.86, 23.57], [-2.1, 1.5, 23.62], [-2.07, 2.87, 25.78], [-4.28, 4.13, 25.39], [0.52, 4.91, 28.07], [1.47, 7.54, 28.0], [-0.06, 2.39, 41.14], [-4.21, 5.34, 39.98], [-6.12, 8.87, 40.01], [-0.22, 4.71, 40.01], [-0.06, 2.39, 38.79], [-2.15, 6.07, 38.76], [-4.19, 7.51, 38.75], [-2.0, 3.77, 38.46], [-6.41, 6.88, 38.46], [-2.13, 8.26, 37.67], [0.98, 3.86, 37.48], [-1.21, 5.41, 36.76], [-5.13, 8.17, 36.75], [-1.09, 3.13, 36.38], [0.98, 1.66, 36.38], [-3.17, 6.79, 36.33], [-5.38, 6.14, 35.26], [-3.02, 4.51, 35.26], [0.98, 3.86, 35.13], [-3.15, 6.79, 34.03], [3.17, 4.52, 33.87], [0.87, 6.14, 33.88], [0.94, 3.83, 32.79], [-1.09, 7.55, 32.83], [-3.2, 8.97, 32.82], [-1.03, 5.25, 32.46], [-5.43, 8.37, 32.39], [-3.22, 6.79, 31.68], [-0.04, 2.38, 31.07], [-2.27, 3.96, 30.7], [-6.13, 6.75, 30.66], [-0.12, 4.65, 30.48], [2.01, 3.21, 30.32], [-2.11, 8.28, 30.48], [-3.93, 7.67, 28.99], [-1.87, 6.01, 29.26], [2.01, 5.33, 41.14], [-2.14, 8.27, 39.98], [-8.19, 5.94, 40.01], [-2.29, 1.78, 40.01], [2.02, 5.32, 38.79], [-4.22, 3.14, 38.76], [-6.26, 4.58, 38.75], [0.07, 6.7, 38.46], [-4.33, 9.81, 38.46], [-4.2, 5.32, 37.67], [-1.09, 0.92, 37.48], [-3.28, 2.48, 36.76], [-7.2, 5.24, 36.75], [0.98, 6.06, 36.38], [3.05, 4.59, 36.38], [-5.24, 3.86, 36.33], [-3.31, 9.07, 35.26], [-0.95, 7.44, 35.26], [-1.1, 0.93, 35.13], [-5.25, 3.85, 34.05], [1.09, 1.57, 33.89], [-1.21, 3.21, 33.9], [-1.07, 0.98, 32.77], [-3.2, 4.6, 32.77], [-5.23, 6.1, 32.76], [-3.02, 2.32, 32.41], [-7.41, 5.41, 32.4], [-5.25, 3.92, 31.74], [1.99, 5.35, 31.29], [-0.2, 6.89, 30.84], [-4.08, 9.57, 30.78], [-2.15, 1.67, 30.36], [-0.05, 0.11, 30.42], [-4.21, 5.33, 30.27], [-6.44, 4.6, 29.36], [-4.14, 2.93, 29.29]], "relaxed_positions_A": [[-4.14, 6.3, 7.51], [-2.06, 7.45, 6.86], [-2.07, 8.83, 8.95], [-4.14, 10.28, 9.12], [-4.14, 5.91, 11.19], [-2.07, 7.37, 11.09], [-2.07, 8.79, 13.2], [-4.15, 10.26, 13.2], [-4.15, 5.86, 15.27], [-2.07, 7.33, 15.27], [-2.07, 8.79, 17.34], [-4.15, 10.26, 17.34], [-4.15, 5.86, 19.42], [-2.07, 7.33, 19.42], [-2.07, 8.79, 21.49], [-4.15, 10.26, 21.49], [-4.19, 5.83, 23.56], [-2.13, 7.25, 23.47], [-2.34, 8.73, 25.5], [-4.13, 10.52, 25.64], [-4.43, 5.18, 27.62], [-2.54, 6.83, 27.17], [0.01, 0.44, 7.51], [-6.21, 7.45, 6.86], [2.08, 2.96, 8.95], [0.01, 4.42, 9.12], [0.0, 0.05, 11.19], [-6.21, 7.37, 11.09], [2.07, 2.93, 13.2], [0.0, 4.4, 13.2], [0.0, 0.0, 15.27], [-6.22, 7.33, 15.27], [2.07, 2.93, 17.34], [0.0, 4.4, 17.34], [0.0, 0.0, 19.42], [-6.22, 7.33, 19.42], [2.07, 2.93, 21.49], [0.0, 4.4, 21.49], [-0.0, 0.1, 23.48], [-6.18, 7.38, 23.6], [2.17, 3.08, 25.57], [-0.03, 4.33, 25.61], [3.88, 5.84, 27.95], [-5.9, 8.4, 28.09], [0.01, 6.3, 7.51], [-2.06, 1.59, 6.86], [-2.07, 2.96, 8.95], [-4.14, 4.42, 9.12], [0.0, 5.91, 11.19], [-2.07, 1.51, 11.09], [-2.07, 2.93, 13.2], [-4.15, 4.4, 13.2], [0.0, 5.86, 15.27], [-2.07, 1.47, 15.27], [-2.07, 2.93, 17.34], [-4.15, 4.4, 17.34], [0.0, 5.86, 19.42], [-2.07, 1.47, 19.42], [-2.07, 2.93, 21.49], [-4.15, 4.4, 21.49], [-0.01, 5.86, 23.58], [-2.11, 1.49, 23.6], [-2.09, 2.86, 25.77], [-4.31, 4.12, 25.41], [0.45, 4.78, 28.06], [1.5, 7.54, 27.99], [-0.05, 2.38, 41.2], [-4.21, 5.32, 40.04], [-6.11, 8.86, 40.07], [-0.22, 4.69, 40.07], [-0.05, 2.38, 38.85], [-2.14, 6.06, 38.82], [-4.18, 7.49, 38.81], [-1.99, 3.76, 38.52], [-6.4, 6.86, 38.52], [-2.12, 8.24, 37.72], [0.99, 3.84, 37.53], [-1.2, 5.39, 36.82], [-5.12, 8.16, 36.81], [-1.08, 3.11, 36.44], [0.99, 1.64, 36.44], [-3.16, 6.78, 36.39], [-5.38, 6.13, 35.32], [-3.02, 4.49, 35.32], [0.98, 3.85, 35.19], [-3.15, 6.78, 34.08], [3.17, 4.51, 33.91], [0.88, 6.12, 33.91], [0.93, 3.77, 32.81], [-1.07, 7.53, 32.86], [-3.18, 8.95, 32.85], [-1.01, 5.23, 32.47], [-5.4, 8.33, 32.44], [-3.17, 6.76, 31.73], [-0.05, 2.37, 31.08], [-2.25, 3.94, 30.74], [-6.1, 6.72, 30.74], [-0.07, 4.66, 30.49], [2.03, 3.18, 30.37], [-2.11, 8.26, 30.49], [-4.01, 7.63, 29.06], [-1.87, 6.02, 29.26], [2.02, 5.31, 41.2], [-2.13, 8.25, 40.04], [-8.18, 5.93, 40.07], [-2.29, 1.76, 40.07], [2.02, 5.31, 38.85], [-4.21, 3.13, 38.82], [-6.25, 4.56, 38.81], [0.08, 6.69, 38.52], [-4.33, 9.79, 38.52], [-4.19, 5.31, 37.72], [-1.08, 0.91, 37.53], [-3.27, 2.46, 36.82], [-7.19, 5.23, 36.81], [0.99, 6.04, 36.44], [3.06, 4.58, 36.44], [-5.23, 3.85, 36.39], [-3.3, 9.06, 35.32], [-0.94, 7.42, 35.32], [-1.09, 0.92, 35.19], [-5.24, 3.84, 34.09], [1.1, 1.55, 33.94], [-1.21, 3.2, 33.94], [-1.03, 0.98, 32.8], [-3.18, 4.58, 32.79], [-5.21, 6.05, 32.79], [-3.0, 2.3, 32.43], [-7.38, 5.37, 32.44], [-5.22, 3.87, 31.77], [2.02, 5.3, 31.42], [-0.21, 6.89, 30.87], [-4.07, 9.53, 30.83], [-2.14, 1.59, 30.39], [-0.04, 0.09, 30.47], [-4.19, 5.31, 30.28], [-6.44, 4.6, 29.44], [-4.12, 2.92, 29.31]], "largest_force_eV_per_A": 0.032}, "notes_on_the_results": {"warnings": ["The Fermi level has reached r²SCAN's own conduction band, whose carriers hold it back, so the barriers are less sure. The edges are read just behind the relaxed atoms.", "A negative barrier's size isn't reliable, since the edges were corrected after the charge had settled, and the k-mesh misses the band's extremum. It means that there is little or no barrier, and that the other is about the gap.", "The joined cell has rearranged, moving an atom of Cd in CdS by 1.2 Å, and another search could end elsewhere."]}, "run_times": ["structure search with the learned potential PET-MAD and D3 (138 atoms): 399 s on 16 vCPUs (AMD EPYC).", "r²SCAN+rVV10 potentials and edges of a bulk crystal in our DFT code (2 atoms): 13 s on 16 vCPUs (Intel Xeon).", "HSE06 band edges of a bulk crystal in our DFT code (2 atoms): 7 s on 16 vCPUs (Intel Xeon).", "r²SCAN+rVV10 relaxation of a slab in our DFT code, 7 runs (66 to 138 atoms): 29 to 587 s each on 16 vCPUs (AMD EPYC, Intel Xeon).", "r²SCAN+rVV10 single point of a slab in our DFT code, 7 runs (66 to 138 atoms): 100 to 829 s each on 16 vCPUs (AMD EPYC, Intel Xeon)."]}